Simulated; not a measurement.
{"material": "I4mm Pb₂ZrTiO₆(110) [perovskite (100)] on Pm-3m BaZrO₃(100)", "family": "junctions of semiconductors and insulators", "design": {"substrate": "BaZrO3", "film": "Pb2ZrTiO6", "fit": 1}, "method": "One abrupt interface between two stoichiometric slabs in vacuum, at 0 K, with the film strained to the substrate. Indices are on the axes of each space group's standard setting. Each crystal was relaxed beforehand in r²SCAN+rVV10 in VASP. The learned potential PET-MAD ranked its faces and endings, and with D3 chose the arrangement, and but for magnetic metals and some other magnets set the film's thinning and inner displacements and each slab's far face, which DFT holds as they are. r²SCAN+rVV10 in our DFT code (PAW, 480 eV, dipole correction) relaxed up to 6 Å on each side of the interface, and the same atoms of each slab alone, for up to three pairs of endings. The values are those of the pair with the highest work of separation less the cost of its two cuts, which is the potential's less what the bare slabs gain in DFT. Band edges are those of the unstrained bulk crystals in HSE06, plus any spin–orbit shift, lined up by the atoms' potentials in each slab's middle, and followed to the interface along any field there. The spin–orbit shifts of Pb₂ZrTiO₆ are HSE06's own, on that build. They're how far the whole zone's edges move, against the mean potential, when the coupling is turned on. The spin–orbit shifts of BaZrO₃ are from r²SCAN in VASP.", "check_against_measurements": {"summary": "The valence offsets were compared with published measurements on 103 pairs, whatever face was measured, and the conduction offsets on 40, many of them derived from measured gaps. They were 0.91 and 0.93 eV off (root mean square). Half of the valence offsets were within 0.38 eV, but 19 missed by over 1 eV, and the worst by 3.9 eV. Sorted afterwards, those with a face that is said to be made neutral by a partly filled plane, or with a warning of a field, did no better than predicting no change, and those with a gap of over 6 eV were about 1.2 eV off. The work and the dipole are unchecked. About a fifth of the library was added after this comparison: most of its magnets, ordered alloys and semimetals, every crystal of over 24 atoms, and those with Pr, Nd or a noble gas.", "properties": {"valence offset": {"bar": "missed, with a mean error in a change of 0.92 eV, against a bar of 0.35 and 1.76 for predicting no change", "least_change_taken_as_resolved": "0.95 eV"}, "conduction offset": {"bar": "missed, with a mean error in a change of 0.70 eV, against a bar of 0.35 and 1.42 for predicting no change", "least_change_taken_as_resolved": "0.95 eV"}}}, "known_limit": "Our DFT code often warns that a k-mesh, which is shifted off Γ, lacks the crystal's symmetry. For 107 bulk crystals with that warning, the HSE06 gaps were within 0.1 eV of VASP's. Its effect on the slabs is untested.", "warnings": ["Pb₂ZrTiO₆ is a small ordered cell, which stands for a crystal whose mixed atoms are usually disordered. Its gap and band edges may differ from a random one's by a few tenths of an eV.", "Nothing tests how far the two crystals would react in time, or whether this interface could be grown. Other faces, endings or oxygen contents can give very different values."], "caution": "Some of these results are doubtful; see the notes after them.", "substrate": {"formula": "BaZrO3", "space_group": "Pm-3m", "lattice_lengths_A": [4.195, 4.195, 4.195], "face": "(100)", "cells_in_the_ending": 1, "outer_planes_before_relaxing": "BaO, ZrO₂ at 2.1 Å", "on_the_relaxed_bare_face": "each element's outermost atom lies at a depth of 0.0 Å for O, 0.1 Å for Ba and 2.0 Å for Zr", "hse06_gap_eV": 4.68, "r2scan_rvv10_gap_without_spin_orbit_coupling_eV": 3.74, "spin_orbit_coupling_included": true, "bare_ionisation_energy_eV": 4.78, "bare_electron_affinity_eV": 0.1}, "film": {"formula": "Pb2ZrTiO6", "space_group": "I4mm", "lattice_lengths_A": [5.683, 5.683, 8.287], "face": "(110)", "cells_in_the_ending": 1, "outer_planes_before_relaxing": "ZrTiO₄, Pb₂O₂ at 2.0 Å", "on_the_relaxed_bare_face": "each element's outermost atom lies at a depth of 0.0 Å for O, 0.1 Å for Zr, 0.2 Å for Ti and 1.6 Å for Pb", "note": "The lattice lengths are the unstrained crystal's, and the bare levels the strained film's.", "hse06_gap_eV": 3.11, "r2scan_rvv10_gap_without_spin_orbit_coupling_eV": 2.58, "spin_orbit_coupling_included": true, "bare_ionisation_energy_eV": 5.81, "bare_electron_affinity_eV": 2.7}, "fit": "1 cell of Pb₂ZrTiO₆(110) on 2 of BaZrO₃(100), with [1-1-1] along [011], in 35.2 Å² and 100 atoms; the film is strained by +4.4% and +1.2% in the plane and −1.8% along its normal", "values": {"valence_offset_eV": 0.71, "conduction_offset_eV": -0.85, "work_of_separation_J_per_m2": 2.84, "shortest_distance_across_A": 1.94, "interface_dipole_eV": 1.75, "alignment": "straddling (type I), with the lower conduction edge in Pb₂ZrTiO₆ and the higher valence edge in Pb₂ZrTiO₆"}, "standard_errors": {}, "definitions": {"valence_offset_eV": "The film's valence edge less the substrate's.", "conduction_offset_eV": "The film's conduction edge less the substrate's.", "work_of_separation_J_per_m2": "The energy to part the interface into two relaxed slabs, with the film still strained.", "shortest_distance_across_A": "The shortest distance between an atom of the substrate and one of the film.", "interface_dipole_eV": "How far joining raises the film's levels against the substrate's, from where a common vacuum level puts them."}, "search": ["the learned potential PET-MAD, with D3's dispersion, relaxed 32 placings of 4 pairs of endings, and has a work of separation of 2.87 J/m² for this one", "BaZrO₃ ends, before relaxing and in one cell of its face, in BaO, ZrO₂ at 2.1 Å", "Pb₂ZrTiO₆ ends, before relaxing and in one cell of its face, in ZrTiO₄, Pb₂O₂ at 2.0 Å", "Pb₂ZrTiO₆'s indices are on its ordered cell's axes, and its (110) is the (100) face of its parent perovskite"], "other_endings": ["in the same DFT with BaZrO₃ ending in ZrO₂, BaO at 2.1 Å, which ranks 0.52 J/m² behind: valence offset +0.69 eV, conduction offset −0.88 eV, dipole +0.05 eV and work of separation 2.32 J/m², with a bare ionisation energy of 6.45 eV for BaZrO₃ and Ti–O nearest across (its joined cell's furthest atom, of O, moved 0.32 Å; less sure, for a slab that may have changed form)", "in the same DFT with BaZrO₃ ending in ZrO₂, BaO at 2.1 Å and Pb₂ZrTiO₆ ending in Pb₂O₂, ZrTiO₄ at 2.1 Å, which ranks 0.86 J/m² behind: valence offset +0.69 eV, conduction offset −0.87 eV, dipole −0.08 eV and work of separation 1.98 J/m², with a bare ionisation energy of 6.45 eV for BaZrO₃, a bare ionisation energy of 5.67 eV for Pb₂ZrTiO₆ and O–Zr nearest across (its joined cell's furthest atom, of Pb, moved 0.27 Å; less sure, for a slab that may have changed form)"], "bonding": "shortest distance across 1.94 Å (Ti–O, the film's atom first); contacts within 1.17 times their covalent radii and 0.7 Å of both atoms' shortest: Ti–O 2.8 per nm² at 1.94 Å, Zr–O 2.8 per nm² at 2.06 Å, O–Ba 22.7 per nm² at 2.81–2.96 Å", "structure": {"cell_A": [[4.195, 4.195, 0.0], [-4.195, 4.195, 0.0], [0.0, 0.0, 51.84]], "symbols": "Zr O O Ba O Zr O O Ba O Zr O O Ba O Zr O O Ba O Zr O O Ba O Zr O O Ba O Zr O O Ba O Zr O O Ba O Zr O O Ba O Zr O O Ba O O Pb Pb O Zr Ti O O O O O Pb Pb O Zr Ti O O O O O Pb Pb O Zr Ti O O O O O Pb Pb O Zr Ti O O O O O Pb Pb O Zr Ti O O O O", "substrate_atoms": 50, "positions_from_the_learned_potential_A": [[-2.1, 6.29, 6.67], [0.0, 2.09, 6.65], [-2.09, 4.19, 6.65], [-0.0, 8.39, 8.58], [-2.1, 6.29, 8.66], [2.1, 2.1, 10.78], [0.0, 2.09, 10.77], [-2.09, 4.19, 10.77], [0.0, 0.0, 12.85], [2.1, 2.1, 12.85], [2.1, 2.1, 14.95], [0.0, 2.1, 14.95], [-2.1, 4.19, 14.95], [0.0, 0.0, 17.05], [2.1, 2.1, 17.05], [2.1, 2.1, 19.14], [0.0, 2.1, 19.14], [-2.1, 4.19, 19.14], [0.0, 0.01, 21.24], [2.09, 2.09, 21.24], [-2.09, 6.3, 23.34], [0.0, 2.08, 23.34], [-2.08, 4.2, 23.33], [0.04, 0.05, 25.41], [-2.11, 6.28, 25.47], [2.1, 6.29, 6.67], [0.0, 6.29, 6.65], [2.1, 4.19, 6.65], [-0.0, 4.19, 8.58], [-2.1, 2.1, 8.66], [2.1, 6.29, 10.78], [0.0, 6.29, 10.77], [2.1, 4.19, 10.77], [0.0, 4.19, 12.85], [2.1, 6.29, 12.85], [2.1, 6.29, 14.95], [0.0, 6.29, 14.95], [2.1, 4.19, 14.95], [0.0, 4.19, 17.05], [2.1, 6.29, 17.05], [2.1, 6.29, 19.14], [0.0, 6.29, 19.14], [2.1, 4.19, 19.14], [0.0, 4.2, 21.25], [-2.09, 2.1, 21.23], [-2.09, 2.1, 23.32], [-0.0, 6.3, 23.31], [2.07, 4.19, 23.32], [0.03, 4.22, 25.45], [2.05, 6.26, 25.41], [2.18, 5.84, 45.19], [0.57, 4.27, 45.1], [0.23, 0.54, 45.07], [1.78, 2.24, 45.08], [-2.08, 2.26, 43.26], [-1.93, 6.4, 43.25], [-2.12, 4.26, 43.34], [1.79, 4.07, 43.11], [-0.1, 6.38, 43.28], [-0.08, 1.79, 43.17], [1.94, 1.95, 41.31], [0.21, 0.35, 41.28], [0.31, 4.46, 41.13], [1.98, 6.16, 41.18], [2.18, 2.2, 39.28], [-1.94, 2.24, 39.28], [1.95, 4.19, 39.28], [-2.16, 4.08, 39.28], [-0.09, 2.02, 39.28], [-0.01, 6.14, 39.28], [1.99, 6.15, 37.38], [0.26, 4.5, 37.4], [0.26, 0.31, 37.2], [-2.21, 6.15, 37.23], [-2.01, 2.2, 35.33], [-1.94, 6.43, 35.33], [-2.25, 4.19, 35.33], [2.04, 4.08, 35.33], [-0.09, 6.22, 35.33], [-0.01, 1.94, 35.33], [-2.21, 6.15, 33.43], [0.26, 0.31, 33.45], [0.26, 4.5, 33.26], [1.98, 6.15, 33.28], [2.19, 2.19, 31.38], [-1.94, 2.25, 31.39], [1.93, 4.18, 31.39], [-2.14, 4.09, 31.38], [-0.1, 2.03, 31.4], [-0.01, 6.14, 31.4], [1.97, 6.15, 29.51], [0.29, 4.47, 29.56], [0.31, 0.31, 29.25], [1.97, 1.98, 29.33], [-2.02, 2.18, 27.46], [-1.96, 6.42, 27.4], [-2.18, 4.2, 27.43], [2.07, 4.09, 27.4], [-0.1, 6.27, 27.41], [-0.0, 2.02, 27.42]], "relaxed_positions_A": [[-2.1, 6.29, 6.67], [0.0, 2.09, 6.65], [-2.09, 4.19, 6.65], [-0.0, 8.39, 8.58], [-2.1, 6.29, 8.66], [2.1, 2.1, 10.78], [0.0, 2.09, 10.77], [-2.09, 4.19, 10.77], [0.0, 0.0, 12.85], [2.1, 2.1, 12.85], [2.1, 2.1, 14.95], [0.0, 2.1, 14.95], [-2.1, 4.19, 14.95], [0.0, 0.0, 17.05], [2.1, 2.1, 17.05], [2.1, 2.1, 19.14], [0.0, 2.1, 19.14], [-2.1, 4.19, 19.14], [0.0, 0.0, 21.24], [2.09, 2.09, 21.25], [-2.09, 6.3, 23.34], [0.0, 2.08, 23.34], [-2.08, 4.2, 23.34], [0.04, 0.04, 25.42], [-2.11, 6.28, 25.47], [2.1, 6.29, 6.67], [0.0, 6.29, 6.65], [2.1, 4.19, 6.65], [-0.0, 4.19, 8.58], [-2.1, 2.1, 8.66], [2.1, 6.29, 10.78], [0.0, 6.29, 10.77], [2.1, 4.19, 10.77], [0.0, 4.19, 12.85], [2.1, 6.29, 12.85], [2.1, 6.29, 14.95], [0.0, 6.29, 14.95], [2.1, 4.19, 14.95], [0.0, 4.19, 17.05], [2.1, 6.29, 17.05], [2.1, 6.29, 19.14], [0.0, 6.29, 19.14], [2.1, 4.19, 19.14], [0.0, 4.2, 21.25], [-2.09, 2.1, 21.23], [-2.09, 2.1, 23.32], [-0.0, 6.3, 23.31], [2.08, 4.19, 23.32], [0.03, 4.22, 25.45], [2.05, 6.25, 25.41], [2.18, 5.84, 45.2], [0.57, 4.27, 45.11], [0.23, 0.54, 45.08], [1.79, 2.24, 45.08], [-2.08, 2.27, 43.26], [-1.93, 6.4, 43.26], [-2.12, 4.27, 43.35], [1.79, 4.07, 43.12], [-0.09, 6.38, 43.28], [-0.08, 1.79, 43.17], [1.94, 1.95, 41.32], [0.21, 0.35, 41.29], [0.31, 4.46, 41.14], [1.99, 6.16, 41.18], [2.19, 2.21, 39.28], [-1.94, 2.24, 39.28], [1.95, 4.19, 39.28], [-2.16, 4.08, 39.28], [-0.09, 2.02, 39.29], [-0.01, 6.14, 39.28], [1.99, 6.15, 37.38], [0.26, 4.5, 37.4], [0.26, 0.31, 37.21], [-2.21, 6.16, 37.23], [-2.01, 2.21, 35.33], [-1.94, 6.44, 35.33], [-2.24, 4.19, 35.34], [2.04, 4.08, 35.33], [-0.09, 6.22, 35.34], [-0.01, 1.94, 35.33], [-2.2, 6.15, 33.43], [0.26, 0.31, 33.46], [0.26, 4.5, 33.26], [1.98, 6.16, 33.29], [2.19, 2.2, 31.38], [-1.95, 2.24, 31.39], [1.94, 4.18, 31.39], [-2.15, 4.08, 31.38], [-0.1, 2.02, 31.39], [-0.0, 6.14, 31.4], [1.97, 6.15, 29.5], [0.29, 4.48, 29.55], [0.31, 0.32, 29.29], [1.97, 1.98, 29.34], [-2.02, 2.18, 27.46], [-1.97, 6.42, 27.4], [-2.18, 4.2, 27.42], [2.07, 4.09, 27.41], [-0.11, 6.26, 27.41], [0.0, 2.02, 27.42]], "largest_force_eV_per_A": 0.066}, "notes_on_the_results": {"warnings": ["In the slab of Pb₂ZrTiO₆, the elements' potentials have shifted from the bulk's by amounts that differ by 0.33 eV, and their mean places its edges.", "In the joined cell, through much of the slab of Pb₂ZrTiO₆, some distances between neighbours have changed by about 0.4 Å beyond any strain, so it may no longer have the structure that is named.", "The comparison with measurements had no search of the whole zone, and took every spin–orbit shift from r²SCAN, so it doesn't test how the edges of Pb₂ZrTiO₆ are found here."]}, "run_times": ["structure search with the learned potential PET-MAD and D3 (100 atoms): 226 s on 16 vCPUs (AMD EPYC).", "r²SCAN+rVV10 potentials and edges of a bulk crystal in our DFT code, 2 runs (5 to 10 atoms): 5 to 7 s each on 16 vCPUs (AMD EPYC).", "HSE06 band edges of a bulk crystal in our DFT code, 2 runs (5 to 10 atoms): 5 to 39 s each on 16 vCPUs (AMD EPYC, Intel Xeon).", "r²SCAN+rVV10 relaxation of a slab in our DFT code, 7 runs (50 to 100 atoms): 33 to 199 s each on 16 vCPUs (AMD EPYC, Intel Xeon).", "r²SCAN+rVV10 single point of a slab in our DFT code, 7 runs (50 to 100 atoms): 16 to 73 s each on 16 vCPUs (AMD EPYC).", "HSE06 band edges of BaZrO₃, at listed points and over the zone, in our DFT code (5 atoms): 13 s on 16 vCPUs (AMD EPYC).", "HSE06 band edges of Pb₂ZrTiO₆, at listed points and over the zone, in our DFT code (10 atoms): 21 s on 16 vCPUs (AMD EPYC).", "HSE06 band edges of Pb₂ZrTiO₆ over the zone, without and with spin–orbit coupling, each started from r²SCAN, in our DFT code (10 atoms): 351 s on 16 vCPUs (Intel Xeon)."]}